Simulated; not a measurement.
{"material": "R-3m BaGeF₆(10-10) on I4/mmm SrO₂(001)", "family": "junctions of semiconductors and insulators", "design": {"substrate": "SrO2", "film": "BaGeF6", "fit": 1}, "method": "One abrupt interface between two stoichiometric slabs in vacuum, at 0 K, with the film strained to the substrate. Indices are on the axes of each space group's standard setting. Each crystal was relaxed beforehand in r²SCAN+rVV10 in VASP. The learned potential PET-MAD ranked its faces and endings, and with D3 chose the arrangement, and but for magnetic metals and some other magnets set the film's thinning and inner displacements and each slab's far face, which DFT holds as they are. r²SCAN+rVV10 in our DFT code (PAW, 480 eV, dipole correction) relaxed up to 6 Å on each side of the interface, and the same atoms of each slab alone, for up to three pairs of endings. The values are those of the pair with the highest work of separation less the cost of its two cuts, which is the potential's less what the bare slabs gain in DFT. Band edges are those of the unstrained bulk crystals in HSE06, plus any spin–orbit shift from r²SCAN in VASP, lined up by the atoms' potentials in each slab's middle, and followed to the interface along any field there.", "check_against_measurements": {"summary": "The valence offsets were compared with published measurements on 103 pairs, whatever face was measured, and the conduction offsets on 40, many of them derived from measured gaps. They were 0.91 and 0.93 eV off (root mean square). Half of the valence offsets were within 0.38 eV, but 19 missed by over 1 eV, and the worst by 3.9 eV. Sorted afterwards, those with a face that is said to be made neutral by a partly filled plane, or with a warning of a field, did no better than predicting no change, and those with a gap of over 6 eV were about 1.2 eV off. The work and the dipole are unchecked. About a fifth of the library was added after this comparison: most of its magnets, ordered alloys and semimetals, every crystal of over 24 atoms, and those with Pr, Nd or a noble gas.", "properties": {"valence offset": {"bar": "missed, with a mean error in a change of 0.92 eV, against a bar of 0.35 and 1.76 for predicting no change", "least_change_taken_as_resolved": "0.95 eV"}, "conduction offset": {"bar": "missed, with a mean error in a change of 0.70 eV, against a bar of 0.35 and 1.42 for predicting no change", "least_change_taken_as_resolved": "0.95 eV"}}}, "known_limit": "Our DFT code often warns that a k-mesh, which is shifted off Γ, lacks the crystal's symmetry. For 107 bulk crystals with that warning, the HSE06 gaps were within 0.1 eV of VASP's. Its effect on the slabs is untested.", "warnings": ["Nothing tests how far the two crystals would react in time, or whether this interface could be grown. Other faces, endings or oxygen contents can give very different values."], "caution": "Some of these results are doubtful; see the notes after them.", "substrate": {"formula": "SrO2", "space_group": "I4/mmm", "lattice_lengths_A": [3.532, 3.532, 6.64], "face": "(001)", "cells_in_the_ending": 1, "outer_planes_before_relaxing": "O, Sr at 0.7 Å, O at 1.5 Å", "on_the_relaxed_bare_face": "each element's outermost atom lies at a depth of 0.0 Å for O and 0.8 Å for Sr", "hse06_gap_eV": 4.7, "r2scan_rvv10_gap_without_spin_orbit_coupling_eV": 3.46, "spin_orbit_coupling_included": true, "bare_ionisation_energy_eV": 5.97, "bare_electron_affinity_eV": 1.27}, "film": {"formula": "BaGeF6", "space_group": "R-3m", "lattice_lengths_A": [7.271, 7.271, 7.058], "face": "(10-10)", "cells_in_the_ending": 1, "outer_planes_before_relaxing": "F, F₂ at 0.7 Å, BaGe at 1.4 Å, F₃ at 2.1 Å (the cut goes through a plane of F₃, and leaves it partly filled, with F)", "on_the_relaxed_bare_face": "each element's outermost atom lies at a depth of 0.0 Å for F, 1.3 Å for Ge and 1.5 Å for Ba", "note": "The lattice lengths are the unstrained crystal's, and the bare levels the strained film's.", "hse06_gap_eV": 8.56, "r2scan_rvv10_gap_without_spin_orbit_coupling_eV": 7.0, "spin_orbit_coupling_included": true, "bare_ionisation_energy_eV": 10.77, "bare_electron_affinity_eV": 2.22}, "fit": "1 cell of BaGeF₆(10-10) on 4 of SrO₂(001), with [1-210] along [100], in 49.9 Å² and 144 atoms; the film is strained by +0.1% and −2.9% in the plane and +1.8% along its normal", "values": {"valence_offset_eV": -4.31, "conduction_offset_eV": -0.46, "work_of_separation_J_per_m2": 0.34, "shortest_distance_across_A": 2.54, "interface_dipole_eV": 0.49, "alignment": "staggered (type II), with the lower conduction edge in BaGeF₆ and the higher valence edge in SrO₂"}, "standard_errors": {}, "definitions": {"valence_offset_eV": "The film's valence edge less the substrate's.", "conduction_offset_eV": "The film's conduction edge less the substrate's.", "work_of_separation_J_per_m2": "The energy to part the interface into two relaxed slabs, with the film still strained.", "shortest_distance_across_A": "The shortest distance between an atom of the substrate and one of the film.", "interface_dipole_eV": "How far joining raises the film's levels against the substrate's, from where a common vacuum level puts them."}, "search": ["the learned potential PET-MAD, with D3's dispersion, relaxed 32 placings, and has a work of separation of 0.39 J/m² for this one", "SrO₂ ends, before relaxing and in one cell of its face, in O, Sr at 0.7 Å, O at 1.5 Å", "BaGeF₆ ends, before relaxing and in one cell of its face, in F, F₂ at 0.7 Å, BaGe at 1.4 Å, F₃ at 2.1 Å (the cut goes through a plane of F₃, and leaves it partly filled, with F)"], "other_endings": [], "bonding": "shortest distance across 2.54 Å (F–O, the film's atom first); contacts within 1.17 times their covalent radii and 0.7 Å of both atoms' shortest: F–Sr 4.0 per nm² at 2.56–2.80 Å, Ba–O 2.0 per nm² at 2.75 Å", "structure": {"cell_A": [[7.063, 0.0, 0.0], [0.0, 7.063, 0.0], [0.0, 0.0, 53.76]], "symbols": "O Sr O O Sr O O Sr O O Sr O O Sr O O Sr O O Sr O O Sr O O Sr O O Sr O O Sr O O Sr O O Sr O O Sr O O Sr O O Sr O O Sr O O Sr O O Sr O O Sr O O Sr O O Sr O O Sr O O Sr O F F F Ba Ge F F F F F F Ba Ge F F F F F F Ba Ge F F F F F F Ba Ge F F F F F F Ba Ge F F F F F F Ba Ge F F F F F F Ba Ge F F F F F F Ba Ge F F F F F F Ba Ge F F F", "substrate_atoms": 72, "positions_from_the_learned_potential_A": [[3.53, 3.52, 6.99], [1.76, 1.76, 7.79], [3.53, 3.53, 8.5], [1.76, 1.77, 10.34], [7.06, 0.0, 11.09], [1.77, 1.77, 11.83], [0.0, 0.0, 13.66], [1.77, 1.77, 14.4], [0.0, 0.0, 15.15], [1.77, 1.77, 16.98], [0.0, 0.0, 17.73], [1.77, 1.77, 18.47], [0.0, 0.0, 20.3], [1.77, 1.76, 21.07], [0.02, 0.03, 21.79], [1.79, 1.77, 23.69], [0.01, 0.01, 24.47], [1.78, 1.78, 25.19], [3.53, 7.06, 6.99], [1.76, 5.29, 7.79], [3.53, 7.06, 8.5], [1.76, 5.3, 10.34], [7.06, 3.53, 11.09], [1.77, 5.3, 11.83], [0.0, 3.53, 13.66], [1.77, 5.3, 14.4], [0.0, 3.53, 15.15], [1.77, 5.3, 16.98], [0.0, 3.53, 17.73], [1.77, 5.3, 18.47], [0.0, 3.53, 20.3], [1.77, 5.3, 21.08], [0.01, 3.49, 21.78], [1.72, 5.31, 23.6], [0.0, 3.54, 24.32], [1.75, 5.26, 25.09], [7.06, 3.52, 6.99], [5.29, 1.76, 7.79], [7.06, 3.53, 8.5], [5.29, 1.77, 10.34], [3.53, 0.0, 11.09], [5.3, 1.77, 11.83], [3.53, 0.0, 13.66], [5.3, 1.77, 14.4], [3.53, 0.0, 15.15], [5.3, 1.77, 16.98], [3.53, 0.0, 17.73], [5.3, 1.77, 18.47], [3.53, 0.0, 20.3], [5.3, 1.76, 21.07], [3.53, 0.02, 21.79], [5.28, 1.73, 23.76], [3.51, 7.03, 24.44], [5.29, 1.78, 25.27], [7.06, 7.06, 6.99], [5.29, 5.29, 7.79], [7.06, 7.06, 8.5], [5.29, 5.3, 10.34], [3.53, 3.53, 11.09], [5.3, 5.3, 11.83], [3.53, 3.53, 13.66], [5.3, 5.3, 14.4], [3.53, 3.53, 15.15], [5.3, 5.3, 16.98], [3.53, 3.53, 17.73], [5.3, 5.3, 18.47], [3.53, 3.53, 20.3], [5.3, 5.3, 21.05], [3.53, 3.5, 21.79], [5.28, 5.28, 23.47], [3.55, 3.56, 24.38], [5.37, 5.34, 24.94], [4.35, 4.32, 46.77], [5.59, 2.03, 46.14], [3.13, 2.04, 46.06], [4.36, 6.72, 45.23], [4.39, 3.13, 45.43], [0.81, 1.86, 44.54], [3.14, 4.22, 44.62], [5.67, 4.22, 44.69], [2.03, 6.7, 44.02], [6.64, 6.73, 43.96], [4.42, 2.11, 43.9], [0.85, 4.21, 43.17], [0.83, 0.72, 43.2], [4.31, 6.56, 42.44], [6.68, 1.76, 42.36], [2.11, 1.73, 42.42], [5.61, 4.44, 41.79], [3.14, 4.37, 41.74], [0.85, 6.64, 41.81], [4.39, 1.96, 41.05], [4.37, 5.47, 41.01], [0.78, 4.2, 40.32], [3.1, 6.48, 40.25], [5.56, 6.61, 40.28], [2.11, 2.12, 39.64], [6.71, 1.98, 39.61], [4.43, 4.4, 39.57], [0.84, 6.65, 38.88], [0.84, 3.12, 38.88], [4.31, 1.85, 38.18], [6.63, 4.12, 38.12], [2.03, 4.26, 38.14], [5.64, 6.83, 37.5], [3.18, 6.69, 37.48], [0.9, 2.04, 37.43], [4.37, 4.3, 36.74], [4.37, 0.77, 36.74], [0.78, 6.55, 36.05], [3.1, 1.77, 35.98], [5.56, 1.9, 36.01], [2.11, 4.47, 35.37], [6.71, 4.34, 35.34], [4.43, 6.75, 35.3], [0.84, 1.94, 34.61], [0.84, 5.47, 34.6], [4.31, 4.2, 33.91], [6.63, 6.48, 33.84], [2.03, 6.61, 33.87], [5.64, 2.12, 33.23], [3.18, 1.98, 33.2], [0.9, 4.4, 33.16], [4.36, 6.65, 32.52], [4.37, 3.12, 32.48], [0.81, 1.92, 31.63], [3.13, 4.14, 31.68], [5.59, 4.25, 31.76], [2.06, 6.8, 31.11], [6.61, 6.85, 30.97], [4.46, 2.03, 31.04], [0.8, 4.37, 30.39], [0.87, 0.78, 30.25], [4.29, 6.5, 29.51], [6.76, 1.86, 29.38], [2.14, 1.84, 29.51], [5.48, 4.26, 28.92], [2.94, 4.47, 28.81], [0.94, 6.71, 28.89], [4.42, 1.79, 28.27], [4.32, 5.38, 28.09], [3.28, 6.53, 27.15], [5.69, 6.3, 27.42], [4.21, 4.07, 26.82]], "relaxed_positions_A": [[3.53, 3.52, 6.99], [1.76, 1.76, 7.79], [3.53, 3.53, 8.5], [1.76, 1.77, 10.34], [7.06, 0.0, 11.09], [1.77, 1.77, 11.83], [0.0, 0.0, 13.66], [1.77, 1.77, 14.4], [0.0, 0.0, 15.15], [1.77, 1.77, 16.98], [0.0, 0.0, 17.73], [1.77, 1.77, 18.47], [0.0, 0.0, 20.3], [1.77, 1.76, 21.05], [-0.0, 0.05, 21.79], [1.79, 1.78, 23.67], [0.02, -0.0, 24.39], [1.77, 1.78, 25.18], [3.53, 7.06, 6.99], [1.76, 5.29, 7.79], [3.53, 7.06, 8.5], [1.76, 5.3, 10.34], [7.06, 3.53, 11.09], [1.77, 5.3, 11.83], [0.0, 3.53, 13.66], [1.77, 5.3, 14.4], [0.0, 3.53, 15.15], [1.77, 5.3, 16.98], [0.0, 3.53, 17.73], [1.77, 5.3, 18.47], [0.0, 3.53, 20.3], [1.77, 5.3, 21.05], [-0.01, 3.48, 21.78], [1.73, 5.29, 23.57], [0.01, 3.55, 24.29], [1.75, 5.27, 25.07], [7.06, 3.52, 6.99], [5.29, 1.76, 7.79], [7.06, 3.53, 8.5], [5.29, 1.77, 10.34], [3.53, 0.0, 11.09], [5.3, 1.77, 11.83], [3.53, 0.0, 13.66], [5.3, 1.77, 14.4], [3.53, 0.0, 15.15], [5.3, 1.77, 16.98], [3.53, 0.0, 17.73], [5.3, 1.77, 18.47], [3.53, 0.0, 20.3], [5.29, 1.76, 21.01], [3.53, 0.03, 21.78], [5.29, 1.75, 23.84], [3.51, 7.02, 24.37], [5.25, 1.75, 25.34], [7.06, 7.06, 6.99], [5.29, 5.29, 7.79], [7.06, 7.06, 8.5], [5.29, 5.3, 10.34], [3.53, 3.53, 11.09], [5.3, 5.3, 11.83], [3.53, 3.53, 13.66], [5.3, 5.3, 14.4], [3.53, 3.53, 15.15], [5.3, 5.3, 16.98], [3.53, 3.53, 17.73], [5.3, 5.3, 18.47], [3.53, 3.53, 20.3], [5.3, 5.3, 21.04], [3.54, 3.5, 21.78], [5.3, 5.29, 23.47], [3.54, 3.57, 24.32], [5.37, 5.34, 24.94], [4.34, 4.29, 46.59], [5.58, 2.0, 45.96], [3.12, 2.01, 45.88], [4.35, 6.69, 45.05], [4.37, 3.1, 45.25], [0.8, 1.83, 44.37], [3.13, 4.19, 44.44], [5.66, 4.19, 44.51], [2.02, 6.67, 43.84], [6.63, 6.7, 43.78], [4.41, 2.08, 43.73], [0.84, 4.18, 42.99], [0.82, 0.69, 43.02], [4.3, 6.54, 42.27], [6.67, 1.73, 42.18], [2.1, 1.7, 42.24], [5.6, 4.41, 41.61], [3.13, 4.34, 41.56], [0.84, 6.61, 41.63], [4.37, 1.93, 40.87], [4.36, 5.44, 40.83], [0.77, 4.17, 40.14], [3.09, 6.45, 40.08], [5.55, 6.58, 40.1], [2.1, 2.09, 39.46], [6.7, 1.95, 39.43], [4.42, 4.37, 39.39], [0.83, 6.62, 38.7], [0.83, 3.09, 38.7], [4.3, 1.82, 38.0], [6.62, 4.1, 37.94], [2.02, 4.23, 37.96], [5.63, 6.8, 37.32], [3.16, 6.66, 37.3], [0.89, 2.01, 37.26], [4.36, 4.27, 36.56], [4.36, 0.74, 36.56], [0.77, 6.52, 35.87], [3.09, 1.74, 35.8], [5.55, 1.87, 35.83], [2.1, 4.44, 35.19], [6.7, 4.31, 35.16], [4.42, 6.72, 35.12], [0.83, 1.91, 34.43], [0.83, 5.44, 34.43], [4.3, 4.17, 33.73], [6.62, 6.45, 33.66], [2.02, 6.58, 33.69], [5.63, 2.09, 33.05], [3.16, 1.95, 33.02], [0.89, 4.37, 32.98], [4.35, 6.63, 32.28], [4.36, 3.09, 32.29], [0.83, 1.9, 31.48], [3.1, 4.12, 31.53], [5.58, 4.22, 31.6], [2.05, 6.77, 30.97], [6.62, 6.83, 30.83], [4.44, 2.02, 30.85], [0.77, 4.33, 30.21], [0.88, 0.75, 30.08], [4.3, 6.48, 29.45], [6.76, 1.83, 29.23], [2.16, 1.79, 29.34], [5.46, 4.23, 28.82], [2.91, 4.48, 28.77], [0.92, 6.66, 28.75], [4.45, 1.74, 27.97], [4.28, 5.37, 28.02], [3.23, 6.52, 27.11], [5.68, 6.28, 27.38], [4.12, 4.08, 26.76]], "largest_force_eV_per_A": 0.152}, "notes_on_the_results": {"warnings": ["BaGeF₆'s bare levels, and so the dipole, are those of its partly filled plane, and may be far from a real surface's. So may the line-up, where the crystals hardly bond."]}, "run_times": ["structure search with the learned potential PET-MAD and D3 (144 atoms): 426 s on 16 vCPUs (AMD EPYC).", "r²SCAN+rVV10 potentials and edges of a bulk crystal in our DFT code, 2 runs (3 to 8 atoms): 5 to 7 s each on 16 vCPUs (AMD EPYC, Intel Xeon).", "HSE06 band edges of a bulk crystal in our DFT code, 2 runs (3 to 8 atoms): 8 to 10 s each on 16 vCPUs (Intel Xeon).", "r²SCAN+rVV10 relaxation of a slab in our DFT code, 3 runs (72 to 144 atoms): 44 to 449 s each on 16 vCPUs (AMD EPYC).", "r²SCAN+rVV10 single point of a slab in our DFT code, 3 runs (72 to 144 atoms): 43 to 183 s each on 16 vCPUs (AMD EPYC, Intel Xeon)."]}